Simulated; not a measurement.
{"formula": "La10GaSi5", "space_group": "C2", "property": "Bader charges", "method": {"name": "r²SCAN, with Bader's analysis of the density", "program": "our DFT code", "known_error": "In our tests on over 100 crystals, our DFT code's and VASP's mean charges of an element differed by 0.01 e in the median, and by about 0.3 e at most, in perchlorates, where our DFT code's match a calculation with all the electrons."}, "notes": ["Sites are numbered by element in the order of the structure's list, and are given only where an element's atoms differ by 0.05 e or more.", "A Bader charge is not an oxidation state: in a salt it's usually smaller, and in an alloy it also counts how the atoms share the space.", "Our own script averages the atoms' charges, and gives any maximum of the density on a bond between two like atoms of a non-metal or metalloid to those atoms."], "caution": "Some of these results are doubtful; see the notes after them.", "values": {"mean_charges_e": null}, "structure": {"cell": {"a": 11.329, "b": 11.339, "c": 9.115, "beta": 128.36}, "sites": [["La", "4c", 0.0334, 0, 0.7096], ["La", "4c", 0.1396, 0.3167, 0.2921], ["La", "4c", 0.1539, 0.6662, 0.2939], ["La", "4c", 0.1763, 0.4865, 0.7098], ["La", "4c", 0.2219, 0.7417, 0.9373], ["Ga", "2a", 0, 0.8753, 0], ["Si", "2a", 0, 0.108, 0], ["Si", "2b", 0, 0.243, 0.5], ["Si", "2b", 0, 0.7428, 0.5], ["Si", "4c", 0.1129, 0.4924, 0.9996]], "relaxed_in": "r²SCAN", "starting_structure": "a guess, made by putting other elements into another crystal's structure, and relaxing or resizing it with learned potentials"}, "ground_state": {"method": "r²SCAN", "program": "our DFT code", "energy_above_hull_meV_per_atom": 0, "magnetic_order": "antiferromagnetic"}, "notes_on_the_results": {"notes": ["A run for this analysis departs from the ground state's: a moment differs by 0.16 μB. So one of the two isn't converged, or they are in different states. For that reason its figures, which follow, don't count as the crystal's values.", "Bader charges, in e, as each element's mean: La +1.04, Ga −1.45 and Si −1.79.", "Where an element's atoms differ, their charges by site are: Si1 −1.71, Si2 −2.02, Si3 −2.00 and Si4 −1.62.", "The atoms' regions have mean volumes, in Å³, of: La 27.1, Ga 29.1 and Si 31.9.", "The remaining notes are on the crystal's structure and ground state.", "The crystal's relaxation began in space group Fmm2 with 16 atoms in the primitive cell, and didn't keep that symmetry.", "DFT often gives a metal weak moments that the real one lacks, so this one's may not be real.", "Against the structure on which the magnetic orders were first compared, the lowest one's relaxation strains the crystal by up to 2.3% and shifts atoms by up to 0.44 Å."]}, "run_times": {"this_property": ["Our DFT code, r²SCAN single point with Bader charges (32 atoms, 108 k-points, spin-polarised): 35 min on 32 vCPUs (AMD EPYC)."]}}